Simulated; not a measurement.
{"formula": "Na4MnGe2Se6", "space_group": "C2", "property": "effective masses", "method": {"name": "r²SCAN without spin–orbit coupling or phonons, as the bare bands' conductivity masses, averaged over each edge's carriers at 300 K", "program": "The DFT code and BoltzTraP2 26.3.1", "known_error": "We have no test on magnets or on bands as narrow as its holes', whose masses depend strongly on the functional, and whose real carriers often hop as small polarons."}, "notes": ["A carrier's mass is the harmonic mean over directions.", "The distance to the next band is the least at one k-point, among the states within 0.1 eV of the edge.", "The masses are averaged over magnetic domains.", "The moments are held in their order, which a real crystal may have lost at 300 K. Another order, even of nearly the same energy, can halve or double a heavy mass.", "The remaining notes are on the crystal's structure and ground state.", "r²SCAN can choose the wrong magnetic order, or give one to a crystal that really has none."], "caution": "The crystal's structure or ground state is in some doubt; see the notes after the results.", "structure": {"cell": {"a": 7.733, "b": 11.965, "c": 7.097, "beta": 106.82}, "sites": [["Na", "2a", 0, 0, 0], ["Na", "2a", 0, 0.3099, 0], ["Na", "2a", 0, 0.6755, 0], ["Na", "2b", 0, 0.8466, 0.5], ["Mn", "2b", 0, 0.4846, 0.5], ["Ge", "4c", 0.1629, 0.1617, 0.5562], ["Se", "4c", 0.2246, 0.5037, 0.2511], ["Se", "4c", 0.2282, 0.65, 0.7205], ["Se", "4c", 0.2316, 0.3322, 0.734]], "relaxed_in": "r²SCAN", "starting_structure": "a guess, made by putting other elements into another crystal's structure, and relaxing or resizing it with learned potentials"}, "values": {"electron_mass_mₑ": 0.82, "electron_masses_by_direction_mₑ": {"at 6° from [101]": 0.58, "along b": 0.61, "along [10−1]": 3.3}, "electron_density_of_states_mass_mₑ": 1.4, "effective_density_of_conduction_states_at_300_K_per_cm3": 4.1e+19, "distance_to_the_next_conduction_band_of_its_spin_eV": 0.26, "hole_mass_mₑ": 5.8, "hole_masses_by_direction_mₑ": {"at 7° from the normal to the ab plane": 4.5, "along b": 5.2, "at 7° from a": 10}, "hole_density_of_states_mass_mₑ": 6.4, "effective_density_of_valence_states_at_300_K_per_cm3": 4.1e+20, "distance_to_the_next_valence_band_of_its_spin_eV": 0.03}, "ground_state": {"method": "r²SCAN", "program": "dft", "energy_above_hull_meV_per_atom": 2, "magnetic_order": "antiferromagnetic"}, "notes_on_the_results": {"notes": ["The magnetic cell is twice as large as the crystal's primitive cell. That folds the bands, so the next band can be the same one, brought from another wavevector.", "The remaining notes are on the crystal's structure and ground state.", "The spins lie 7.1 Å or more apart and hardly couple, so they would be paramagnetic at all but the lowest temperatures.", "Without a U, the gap in r²SCAN of a compound with moments on an open d shell can be several times too narrow."]}, "run_times": {"this_property": ["r²SCAN single point with band energies, 6 runs (26 atoms, 96 k-points, spin-polarised): from 54 s (bands at 2 k-points) to 12 min (bands at 251 k-points) on 16 vCPUs, summing to 42 min.", "BoltzTraP2, band interpolation and Boltzmann transport (26 atoms, 12 bands, 541 irreducible k-points): 9 s on 4 vCPUs (AMD EPYC).", "Together these used 11 vCPU-hours."]}}